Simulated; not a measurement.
{"property": "segregation of a dopant, solute or vacancy to a planar fault", "host": "SiC", "host_structure": "4H", "fault": "double Shockley stacking fault (6,2) on (0 0 0 1)", "guest": "Sc on a site of Si, at a charge of −1", "series": ["Guests on sites of Si at the double Shockley stacking fault (6,2) on (0 0 0 1) in 4H-SiC"], "definition": "A segregation energy is that of the cell with the guest at a site, less that with it at the reference, 14.2 Å from the fault's middle. A negative one means that the fault binds the guest. The fault's numbers are Zhdanov's, counted towards the Si face. The cell has a uniform background of opposite charge, and no free carriers. The record is for this charge alone, which needn't be the stable one. The fault is polar: in r²SCAN an electron's potential energy steps by −0.258 eV across it, as the height rises towards the cation face. So a negative guest lies 0.258 eV higher anywhere below the fault, until free carriers screen the step. Its energies are shifted to count from the crystal on the other side, with the repeated cell's own field taken out. Every method takes r²SCAN's step, so they agree more than they otherwise would. The perfect crystal has two unlike sites, and the reference is the lower, which is cubic. Far from the fault the hexagonal one lies 0.257 eV higher in r²SCAN, and that much of such a site's energy isn't the fault's doing.", "method": "r²SCAN in VASP 6.6.1, with plane waves and PAW, in a fixed periodic cell of 288 sites, in which the faults lie 30 Å apart and the guest 10.7 Å from its images. The learned potential PET-MAD, which knows no charge, relaxed 24 starts, with the guest or its neighbours pushed off each site. r²SCAN relaxed every atom, from each ideal site, shaken and without symmetry. It took the PAW files C, Si and Sc_sv, and our own optimiser moved the atoms. Any Bader charges are critic2's, on VASP's grid, and any moments are within the PAW spheres. The plane waves had a cutoff of 500 eV, with Gaussian smearing of 0.01 eV, and energies are taken to zero width. The k-mesh was 2×2×1, shifted off Γ. Each final structure was run with and without spin, unless it had closed shells and a gap of over 0.4 eV, and the lower state kept. HSE06 and PBEsol repeated the main sites as single points on r²SCAN's structures, at 500 and 500 eV. The structures were scaled by 1.001 for PBEsol, which brings the pure host to that functional's own volume. HSE06 began from r²SCAN's spin, at the one k-point (¼, ¼, ¼) and with a coarser grid for the orbitals, and its energies add r²SCAN's change from those to its own mesh and grid. There is no spin–orbit coupling, and no vibration or temperature. Neighbours are listed out to 2.30 Å, or to 1.22 times the nearest one's distance if that is more. The clean fault's and the perfect crystal's values are from smaller cells, with their own meshes and cutoffs. VASP's warning BRMIX is harmless where it comes from starting a charged cell with neutral atoms' densities.", "known_errors": "No segregation energy has been checked against a measurement. Wider or longer cells moved ten guests' energies by 0.003 eV (3%) on average, and at most by 0.019. A search with about three times the starts, and harder shakes, changed one of 32 cases drawn at random by over 0.01 eV: an interstitial H, by 0.08. None of those guests had a lone pair. Any checks and tests that are quoted were made in another program, our DFT code, on like cells. On 33 cases in semiconductors, the two programs' segregation energies differed on average by 0.005 eV (2%) in r²SCAN and 0.004 (2%) in HSE06, and at most by 0.04 of 1.5 eV.", "segregation_energy_on_the_site_nearest_the_fault's_middle_eV": {"r2SCAN": 0.421, "HSE06": 0.423, "PBEsol": 0.38}, "agreement": "The methods agree on the sign. They span 0.043, or 11% of their mean size.", "lowest_site_near_the_fault": {"height_ang": 4.08, "segregation_energy_eV": {"r2SCAN": 0.268, "HSE06": 0.264, "PBEsol": 0.229}}, "sites": [{"height_ang": -0.95, "segregation_energy_eV": {"r2SCAN": 0.421, "HSE06": 0.423, "PBEsol": 0.38}, "r2SCAN": {"without_the_guest": {"stacking": "cubic", "neighbours_ang": "3 C at 1.883, 1 C at 1.888"}, "neighbours_ang": "3 C at 2.102, 1 C at 2.112", "move_off_the_site_ang": 0.01, "bader_charge_e": 1.7, "gap_on_a_mesh_that_misses_the_band_edges_eV": 2.1}}, {"height_ang": 1.57, "segregation_energy_eV": {"r2SCAN": 0.354, "HSE06": 0.355, "PBEsol": 0.314}, "r2SCAN": {"without_the_guest": {"stacking": "cubic", "neighbours_ang": "3 C at 1.883, 1 C at 1.888"}, "neighbours_ang": "3 C at 2.101, 1 C at 2.112", "move_off_the_site_ang": 0.01, "bader_charge_e": 1.7, "gap_on_a_mesh_that_misses_the_band_edges_eV": 2.17}}, {"height_ang": -3.46, "segregation_energy_eV": {"r2SCAN": 0.49}, "r2SCAN": {"without_the_guest": {"stacking": "cubic", "neighbours_ang": "3 C at 1.883, 1 C at 1.888"}, "neighbours_ang": "3 C at 2.102, 1 C at 2.112", "move_off_the_site_ang": 0.01, "bader_charge_e": 1.7, "gap_on_a_mesh_that_misses_the_band_edges_eV": 1.97}}, {"height_ang": 4.08, "segregation_energy_eV": {"r2SCAN": 0.268, "HSE06": 0.264, "PBEsol": 0.229}, "r2SCAN": {"without_the_guest": {"stacking": "cubic", "neighbours_ang": "4 C at 1.884"}, "neighbours_ang": "3 C at 2.102, 1 C at 2.113", "move_off_the_site_ang": 0.01, "bader_charge_e": 1.7, "gap_on_a_mesh_that_misses_the_band_edges_eV": 2.15}}, {"height_ang": -13.53, "segregation_energy_eV": {"r2SCAN": 0.515}, "r2SCAN": {"without_the_guest": {"stacking": "hexagonal", "neighbours_ang": "3 C at 1.885, 1 C at 1.892"}, "neighbours_ang": "3 C at 2.103, 1 C at 2.109", "move_off_the_site_ang": 0.0, "bader_charge_e": 1.7, "gap_on_a_mesh_that_misses_the_band_edges_eV": 1.79}}, {"height_ang": 14.15, "role": "the reference", "stands_at_eV": 0.0, "r2SCAN": {"without_the_guest": {"stacking": "cubic", "neighbours_ang": "4 C at 1.883"}, "neighbours_ang": "3 C at 2.107, 1 C at 2.140", "move_off_the_site_ang": 0.07, "bader_charge_e": 1.7, "gap_on_a_mesh_that_misses_the_band_edges_eV": 1.81}}], "clean_fault_r2SCAN": {"energy_mJ_per_m2": -1.0, "expansion_along_the_normal_ang": -0.014, "volume_for_each_site_ang3": 10.31}, "perfect_crystal_r2SCAN": {"space_group": "P6_3mc (186)", "unstrained_cell_to_which_the_indices_refer": {"a_ang": 3.076, "b_ang": 3.076, "c_ang": 10.071, "alpha": 90.0, "beta": 90.0, "gamma": 120.0}, "bulk_modulus_at_fixed_shape_and_sites_GPa": 228, "unstrained_gap_on_its_own_denser_mesh_eV": 2.61}, "structures_r2SCAN": {"about": "The atoms are those nearest the guest, in Å from it, with z along the fault's normal.", "cell_ang": [[9.228, -5.328, 0.0], [0.0, 10.655, 0.0], [-1.538, 0.888, 30.199]], "at_a_height_of_-0.95_ang": ["Sc 0.000 0.000 0.000", "C 1.712 -0.988 -0.713", "C -1.712 -0.988 -0.713", "C 0.000 1.977 -0.713", "C 0.000 0.000 2.112", "Si 1.533 2.695 -0.024", "Si 3.100 -0.019 -0.024", "Si -1.567 -2.675 -0.024", "Si 1.567 -2.675 -0.024", "Si -3.100 -0.019 -0.024", "Si -1.533 2.695 -0.024", "Si 1.537 0.888 2.544", "Si 0.000 -1.775 2.544", "Si -1.538 0.888 2.544", "Si 1.566 -0.904 -2.536", "Si -1.567 -0.904 -2.536", "Si 0.000 1.809 -2.536"], "at_the_reference": ["Sc 0.000 0.000 0.000", "C -1.739 -1.004 -0.639", "C 1.739 -1.004 -0.639", "C 0.000 2.008 -0.639", "C 0.001 -0.001 2.140", "C 0.000 0.000 -3.041", "Si -1.579 -0.912 -2.454", "Si 1.578 -0.911 -2.454", "Si 0.000 1.823 -2.454", "Si 1.537 2.700 0.056", "Si 3.107 -0.019 0.056", "Si -1.570 -2.681 0.056", "Si 1.570 -2.681 0.056", "Si -3.106 -0.020 0.056", "Si -1.536 2.700 0.056", "Si 1.535 0.885 2.608", "Si 0.001 -1.772 2.608", "Si -1.534 0.885 2.608"]}, "run_times": ["r²SCAN relaxation of the perfect crystal, in VASP (8 atoms): 614 s on 16 vCPUs (AMD EPYC).", "r²SCAN relaxation of a fault, with single points of it and of the perfect crystal, in VASP, 2 runs (24 to 40 atoms): 540 to 1,242 s each on 32 vCPUs (AMD EPYC).", "a search of a guest's sites and forms on the learned potential PET-MAD (288 atoms): 220 s on 16 vCPUs (AMD EPYC).", "r²SCAN runs of the wide cell without a guest, in VASP, 2 runs (288 atoms): 882 to 5,371 s each on 32 vCPUs (AMD EPYC, Intel Xeon).", "r²SCAN relaxation and single point of a guest at one site, in VASP, 6 runs (288 atoms): 3,531 to 8,589 s each on 32 vCPUs (AMD EPYC, Intel Xeon).", "HSE06 single points on r²SCAN's structures, in VASP, 4 runs (288 atoms): 2,802 to 4,373 s each on 32 vCPUs (AMD EPYC).", "PBEsol search for the perfect crystal's volume, in VASP (8 atoms): 41 s on 16 vCPUs (AMD EPYC).", "PBEsol single points on r²SCAN's structures, in VASP, 4 runs (288 atoms): 318 to 659 s each on 32 vCPUs (AMD EPYC, Intel Xeon)."]}